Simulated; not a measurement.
{"formula": "Ti4Rh15Sn", "space_group": "P4/mmm", "property": "plasma frequency and Fermi velocity", "method": {"name": "r²SCAN", "program": "The DFT code and BoltzTraP2 26.3.1", "known_error": "In our tests on 28 metals, its plasma frequencies missed the measured ones by 13% in the median and were mostly too high, most of all in the magnets Fe and FeSn, at 1.7 and 2.6 times the measured."}, "notes": ["BoltzTraP2 interpolated the bands from 3250 irreducible k-points. The sums over the Fermi surface are at 300 K, without spin–orbit coupling. The plasma frequency is Drude's, unscreened. All electrons are taken to have one mean free path λ, which isn't calculated. Correlations that make electrons heavier are left out."], "structure": {"cell": {"a": 3.842, "c": 19.215}, "sites": [["Ti", "2g", 0, 0, 0.2018], ["Ti", "2g", 0, 0, 0.4011], ["Rh", "1c", 0.5, 0.5, 0], ["Rh", "2e", 0, 0.5, 0.5], ["Rh", "2h", 0.5, 0.5, 0.2038], ["Rh", "2h", 0.5, 0.5, 0.401], ["Rh", "4i", 0, 0.5, 0.1062], ["Rh", "4i", 0, 0.5, 0.3025], ["Sn", "1a", 0, 0, 0]], "relaxed_in": "r²SCAN", "starting_structure": "a guess, made by putting other elements into another crystal's structure, and relaxing or resizing it with learned potentials"}, "values": {"plasma_frequency_eV": 4.41, "rms_fermi_velocity_1e5_m_per_s": 3.43, "resistivity_times_mean_free_path_1e-16_ohm_m2": 9.89, "lowest_plasma_frequency_eV": 3.48, "highest_plasma_frequency_eV": 4.8, "resistivity_times_mean_free_path_along_best_axis_1e-16_ohm_m2": 8.27, "resistivity_times_mean_free_path_along_worst_axis_1e-16_ohm_m2": 16.3}, "ground_state": {"method": "r²SCAN", "program": "dft", "energy_above_hull_meV_per_atom": 2, "magnetic_order": "none"}, "notes_on_the_results": {"notes": ["The plasma frequency is 4.80 eV in the ab plane and 3.48 along c, with a root mean square of 4.41. On their own k-mesh, these sums have 0.90 states per eV and atom at the Fermi level.", "The resistivity times λ is 8.27 × 10⁻¹⁶ Ω m² in the ab plane and 16.3 along c, with a harmonic mean of 9.89."]}, "run_times": {"this_property": ["r²SCAN single point with band energies, 19 runs (20 atoms, 162 k-points): from 27 s (bands at 44 k-points) to 3.3 min (bands at 465 k-points) on 16 vCPUs, summing to 25 min.", "BoltzTraP2, band interpolation and Boltzmann transport, 5 runs (20 atoms, 22 bands): from 4 s (44 irreducible k-points) to 15 s (1,273 irreducible k-points) on 4 vCPUs (Intel Xeon), summing to 37 s.", "BoltzTraP2, band interpolation and Boltzmann transport (20 atoms, 22 bands, 3,250 irreducible k-points): 2.0 min on 32 vCPUs (AMD EPYC).", "Together these used 7.9 vCPU-hours."]}}